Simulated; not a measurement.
{"series": "Wet etching of Si(OSiH₃)(OH)₂–OSiH₃ by H₃O⁺ (hydrolysis)", "what_changes": "the number of explicit waters", "about": "These values are gathered from the members' own records, and the series may have further members that aren't given here. A pair of members is compared in the methods that have both. The methods disagree on it if two put it in opposite orders, each by more than any stated margin, and it's otherwise too close to tell if one is within that margin. Signs are counted likewise. A percentage is null where the mean size is within the margin. Agreement between methods doesn't show that they're right.", "quantities": [{"quantity": "the free-energy barrier at 25 °C, in kJ/mol, as the largest rise from the separate reactants, their complex or an intermediate", "methods_and_checks": ["Each cluster is a free molecule, whose name gives the bond that breaks after a dash, or as atoms 1 and 2 of its SMILES, and one step's rate isn't a film's etch rate. The functionals' values are def2-TZVPD single points by PySCF 2.15.1, in SMD water unless another continuum is named, on B3LYP-D4's structures, which a learned potential proposed, and with B3LYP-D4's vibrations. Any CCSD(T) is Psi4 1.11's DLPNO, with MP2's correction to the basis limit and ωB97M-V's solvation. The separate reactants are the cluster alone, and the etchant with its waters, each at 1 mol/L but for water, which is pure. Every method's barrier is along the path whose top is the lowest found by ωB97M-V, though it may start from a minimum beside that path, and every method's highest free energy is on that same path, which needn't be the lowest by the other methods. These calculations missed their check against measurements. ωB97M-V's barriers are 13 kJ/mol (17%) off on average for molecules in water, and order 49 of 53 clearly different pairs rightly, but its differences are about as far off as the measured ones are large. Against films' etch rates it's 27 kJ/mol (30%) off for Si, Ge and their compounds, and 44 (54%) too low for metals' oxides. It orders only 24 of 35 clear pairs of films rightly, and wrongly makes nitride faster than silica in dilute HF, and Ge slower than Si in H₂O₂.", {"for": ["no further water molecules", "1 further water molecule"], "about": "The continuum alone hydrates a small ion too weakly, so with few waters the separate reactants lie too high, by tens of kJ/mol where there are none, and the levels above them are too low. The barrier can still be much higher, with so little water to carry a proton or hydrate the group that leaves."}, "Water's own path also runs in such a bath, so a barrier above water's doesn't mean that this etchant slows the step.", {"for": ["2 further water molecules", "3 further water molecules", "4 further water molecules", "6 further water molecules"], "about": "H₃O⁺ has to stay beside the bond, and one of its own few waters attacks, so its barrier is probably higher than in a bath. "}], "members": [{"member": "no further water molecules", "note": "Associative.", "ωB97M-V": 74.5, "PBE0-D3(BJ)": 84.9, "r²SCAN-D4": 84.0, "LC-ωPBE-D3(BJ)": 80.5, "CCSD(T)": 78.4, "ωB97M-V in C-PCM": 57.9}, {"member": "1 further water molecule", "note": "Associative.", "ωB97M-V": 78.8, "PBE0-D3(BJ)": 81.9, "r²SCAN-D4": 83.3, "LC-ωPBE-D3(BJ)": 80.3, "CCSD(T)": 83.4, "ωB97M-V in C-PCM": 72.8}, {"member": "2 further water molecules", "note": "Associative.", "PBE0-D3(BJ)": 86.5, "r²SCAN-D4": 85.3, "LC-ωPBE-D3(BJ)": 85.8, "CCSD(T)": 87.9, "ωB97M-V in C-PCM": 81.6}, {"member": "3 further water molecules", "note": "Associative.", "PBE0-D3(BJ)": 87.3, "r²SCAN-D4": 82.5, "LC-ωPBE-D3(BJ)": 86.7, "CCSD(T)": 93.7, "ωB97M-V in C-PCM": 90.9}, {"member": "4 further water molecules", "note": "Associative.", "r²SCAN-D4": 79.0, "LC-ωPBE-D3(BJ)": 79.6, "ωB97M-V in C-PCM": 80.5}, {"member": "6 further water molecules", "note": "Associative.", "PBE0-D3(BJ)": 83.7, "r²SCAN-D4": 77.9, "LC-ωPBE-D3(BJ)": 85.4, "ωB97M-V in C-PCM": 92.3}]}, {"quantity": "the path's highest free energy above the separate reactants at 25 °C, in kJ/mol", "methods_and_checks": ["Each cluster is a free molecule, whose name gives the bond that breaks after a dash, or as atoms 1 and 2 of its SMILES, and one step's rate isn't a film's etch rate. The functionals' values are def2-TZVPD single points by PySCF 2.15.1, in SMD water unless another continuum is named, on B3LYP-D4's structures, which a learned potential proposed, and with B3LYP-D4's vibrations. Any CCSD(T) is Psi4 1.11's DLPNO, with MP2's correction to the basis limit and ωB97M-V's solvation. The separate reactants are the cluster alone, and the etchant with its waters, each at 1 mol/L but for water, which is pure. Every method's barrier is along the path whose top is the lowest found by ωB97M-V, though it may start from a minimum beside that path, and every method's highest free energy is on that same path, which needn't be the lowest by the other methods. These calculations missed their check against measurements. ωB97M-V's barriers are 13 kJ/mol (17%) off on average for molecules in water, and order 49 of 53 clearly different pairs rightly, but its differences are about as far off as the measured ones are large. Against films' etch rates it's 27 kJ/mol (30%) off for Si, Ge and their compounds, and 44 (54%) too low for metals' oxides. It orders only 24 of 35 clear pairs of films rightly, and wrongly makes nitride faster than silica in dilute HF, and Ge slower than Si in H₂O₂.", {"for": ["no further water molecules", "1 further water molecule"], "about": "The continuum alone hydrates a small ion too weakly, so with few waters the separate reactants lie too high, by tens of kJ/mol where there are none, and the levels above them are too low. The barrier can still be much higher, with so little water to carry a proton or hydrate the group that leaves."}, "Water's own path also runs in such a bath, so a barrier above water's doesn't mean that this etchant slows the step.", {"for": ["2 further water molecules", "3 further water molecules", "4 further water molecules", "6 further water molecules"], "about": "H₃O⁺ has to stay beside the bond, and one of its own few waters attacks, so its barrier is probably higher than in a bath. "}], "members": [{"member": "no further water molecules", "ωB97M-V": 74.5, "PBE0-D3(BJ)": 77.6, "r²SCAN-D4": 79.4, "LC-ωPBE-D3(BJ)": 77.5, "CCSD(T)": 78.4, "ωB97M-V in C-PCM": 48.7}, {"member": "1 further water molecule", "ωB97M-V": 78.8, "PBE0-D3(BJ)": 81.9, "r²SCAN-D4": 83.3, "LC-ωPBE-D3(BJ)": 80.3, "CCSD(T)": 83.4, "ωB97M-V in C-PCM": 72.8}, {"member": "2 further water molecules", "PBE0-D3(BJ)": 86.5, "r²SCAN-D4": 85.3, "LC-ωPBE-D3(BJ)": 85.8, "CCSD(T)": 87.9, "ωB97M-V in C-PCM": 81.6}, {"member": "3 further water molecules", "PBE0-D3(BJ)": 87.3, "r²SCAN-D4": 82.5, "LC-ωPBE-D3(BJ)": 86.7, "CCSD(T)": 93.7, "ωB97M-V in C-PCM": 90.9}, {"member": "4 further water molecules", "r²SCAN-D4": 79.0, "LC-ωPBE-D3(BJ)": 79.6, "ωB97M-V in C-PCM": 80.5}, {"member": "6 further water molecules", "PBE0-D3(BJ)": 83.7, "r²SCAN-D4": 77.9, "LC-ωPBE-D3(BJ)": 85.4, "ωB97M-V in C-PCM": 92.3}]}]}